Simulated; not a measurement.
{"reaction": "Ir(Me-amd)(CO)2 + SiH2Cl2 → IrH(Me-amd)(SiHCl2)(CO)2", "what": "Oxidative addition in the gas: the metal inserts into the Si–H bond of SiH2Cl2.", "abbreviations": {"Me-amd": "N,N'-dimethylacetamidinate, C4H9N2"}, "about": "One reaction of two uncharged molecules in the gas. The first is a precursor for atomic layer or chemical vapour deposition, a fragment of one or the product of its earlier exchanges, and the other a co-reactant, etchant, by-product or radical that it may meet. Such reactions run where doses overlap, and are only analogues of those on a surface. The reaction was listed by rule, so the same pair may react faster in another way, and its molecules may never have been made. Each is taken as a monomer, though some, such as BH3 and many of Al's, dimerise. Formulas show which atoms are joined, and no multiple bonds.", "method": {"program": "PySCF 2.15.1, in Gaussian basis sets with density fitting. Elements beyond Kr have scalar-relativistic core potentials, and lighter ones no relativity.", "search": "The learned potential OrbMol-v2 searched each molecule's shapes, conformers and spins. It sought the path from random guesses with the bonds half made, and by drawing the free molecules together, and followed each saddle down on both sides. Isomers of one complex are taken to interconvert freely.", "structures": "The lowest few forms of each molecule and the lowest path's saddles were relaxed in ωB97X-D3(BJ), in def2-TZVP with def2-SVP on C and H. So were that path's intermediates, and the reactants' complex and the deepest one where the potential binds them by over 34 kJ/mol, in one whole spin. That functional also gave the harmonic vibrations (by finite differences), the dipoles, the Mayer bond orders and the Hirshfeld charges, whose free atoms are spherical, spin-restricted Hartree–Fock ones.", "energies": "Single points on those structures in def2-TZVPD, with no counterpoise correction. ωB97M-V is the main method, and each molecule has the spin that is lowest in it. Open shells are unrestricted, and so is a singlet saddle, pair's complex or molecule with a partly filled d shell, where ωB97X-D3(BJ) finds that lower. Those states were tested for stability only in that functional, from which the others start. The d⁰ molecules of Cr, Ru and Os were tested too, unless a doubt says otherwise, but are taken as open shells only where all four functionals prefer that by 8 kJ/mol or more, since exact exchange favours it. Other singlet molecules are restricted and untested. r²SCAN has no exact exchange, and usually puts barriers too low. Spin–orbit coupling is left out, but for the levels of free O, OH and halogen atoms, which are from separate first-order PBE0 runs in our DFT code.", "thermal_terms": "Ideal gases at 1 bar, of rigid rotors with unscaled harmonic vibrations, each in one conformer. The entropy of modes under about 100 cm⁻¹ is damped by Grimme's formula. All the methods share these terms.", "rates": "Transition-state theory from the free reactants over each saddle, with Eckart's tunnelling. That is in series with their meeting, as hard spheres 5 Å across, and with the products' parting, by detailed balance with such a meeting (or for a single product, with its falling apart at kT/h). They're forward rates, in the limit of high pressure, with any complex in a steady state. An error of 10 kJ/mol changes one eightfold at 300 °C. The shared entropies' error can be tenfold too, and isn't in the spread."}, "known_errors": ["Against measurements on small molecules, ωB97M-V missed three of our five marks. Its reaction enthalpies are off by 7 kJ/mol on average (8%) in 27 cases with no transition metal, which passed, and by 20 (24%) in 14 with one, which missed. Its 16 rates of abstraction are off threefold on average, which passed. Its 12 other rates are off twentyfold, and their changes between like cases by 106%, which missed. The worst are its only two of transition metals: Ti(NMe2)4 with NH3 is ten million times too slow, for no known reason, and Fe(CO)4 with H2, which changes spin, 20,000 times too fast. Its 20 activation energies are off by 7 kJ/mol (42%), which missed. In that order CCSD(T), which lacks that Ti case, is off by 6%, 16%, elevenfold, eightfold and 21%. Four more cases have no calculated rate. Nearly all the rates are of silanes and germanes, and none is of Mo, W, Ru, Rh or Ir, nor of an exchange between centres, a silylation, an addition to an oxo or a transfer of O.", "In 47 random cases with a rate, most of them small, a separate search from other random starts gave one over ten times higher in 1 (2%), by 300,000 times, and over ten times lower in 2.", "DFT refines only the potential's lowest saddle for a stage, unless that fails. "], "molecules": {"Ir(Me-amd)(CO)2": {"spin": "singlet", "charges_e": ["Ir +0.06"], "dipole_D": 4.9, "symmetry_number": 1}, "SiH2Cl2": {"spin": "singlet", "reacting_bonds": ["Si–H 1.47 Å, order 0.94"], "charges_e": ["Si +0.35"], "dipole_D": 1.23, "symmetry_number": 2}, "IrH(Me-amd)(SiHCl2)(CO)2": {"spin": "singlet", "reacting_bonds": ["Ir–Si 2.35 Å, order 0.86", "Ir–H 1.60 Å, order 0.82"], "charges_e": ["Ir +0.10"], "dipole_D": 5.54, "symmetry_number": 1}}, "the_parted_bond_in_the_product": "Si–H 2.61 Å, order 0.09", "reaction_enthalpy_at_298_K_kJ_mol": {"ωB97M-V": -92.7, "PW6B95-D3(BJ)": -72.8, "PBE0-D3(BJ)": -84.2, "r²SCAN-D4": -77.1, "range": "19.9 kJ/mol, 24% of their mean size", "signs": "agree"}, "of_which_zero_point_kJ_mol": 4.7, "reaction_entropy_at_298_K_J_mol_K": -181.2, "ωB97M-V_reaction_free_energy_at_1_bar_kJ_mol": {"100 °C": -24.4, "200 °C": -5.6, "300 °C": 13.1, "400 °C": 31.7}, "paths": [{"whole_spin": "singlet", "tries": 176, "path": "The lowest found. A lower one may exist.", "stages": [{"saddle_between": "the reactants' complex and the product, by descents in DFT", "imaginary_mode_cm-1": "137i", "enthalpy_over_the_free_reactants_at_298_K_kJ_mol": {"ωB97M-V": 25.2, "PW6B95-D3(BJ)": 26.7, "PBE0-D3(BJ)": 16.6, "r²SCAN-D4": 18.3, "range": "10.1 kJ/mol, 47% of their mean size", "signs": "agree"}, "of_which_zero_point_kJ_mol": 1.4, "entropy_at_298_K_J_mol_K": -180.2, "parting": ["Si–H 1.54 Å, order 0.78"], "forming": ["Ir–Si 2.55 Å, order 0.45", "Ir–H 2.00 Å, order 0.15"], "charge_on_the_first_reactants_atoms_e": 0.15, "structure_Å": "Ir 0.00 0.00 0.00; C -1.82 -1.07 2.63; H -1.89 -0.83 3.71; H -1.73 -2.17 2.53; H -2.77 -0.77 2.16; N -0.73 -0.38 2.00; C 0.45 -0.14 2.53; C 0.88 -0.44 3.94; H 1.54 0.35 4.32; H 1.45 -1.38 3.95; H 0.02 -0.54 4.61; N 1.27 0.36 1.60; C 2.69 0.55 1.77; H 3.08 1.12 0.92; H 2.91 1.13 2.69; H 3.25 -0.40 1.83; C -1.45 -0.34 -1.16; O -2.33 -0.55 -1.85; C 0.72 1.20 -1.21; O 1.19 1.97 -1.92; Cl 0.86 -2.63 -2.46; Si 1.50 -1.96 -0.63; H 0.31 -1.95 0.34; H 2.66 -1.07 -0.82; Cl 2.44 -3.57 0.30"}], "lowest_complexes_found": [{"what": "the reactants' complex", "enthalpy_over_the_free_reactants_at_298_K_kJ_mol": {"ωB97M-V": -26.7, "PW6B95-D3(BJ)": -26.3, "PBE0-D3(BJ)": -24.5, "r²SCAN-D4": -21.6, "range": "5.1 kJ/mol, 21% of their mean size", "signs": "agree"}, "entropy_at_298_K_J_mol_K": -168.6, "parting": ["Si–H 1.47 Å, order 0.93"], "forming": ["Ir–Si 3.63 Å, order 0.04", "Ir–H 3.02 Å, order 0.00"], "charge_on_the_first_reactants_atoms_e": 0.08}]}], "rates": {"°C": [100, 200, 300, 400], "log10_rate_constant_cm3_per_molecule_and_s": {"ωB97M-V": [-19.5, -18.6, -18.1, -17.7], "PW6B95-D3(BJ)": [-19.7, -18.8, -18.2, -17.8], "PBE0-D3(BJ)": [-18.3, -17.7, -17.3, -17.0], "r²SCAN-D4": [-18.5, -17.9, -17.4, -17.1], "range": [1.4, 1.1, 0.9, 0.8]}, "ωB97M-V_log10_chance_per_collision": [-9.9, -9.1, -8.6, -8.2], "ωB97M-V_limited_at_300_°C_by": "a saddle", "ωB97M-V_tunnelling_factor_at_the_highest_saddle": [1.0, 1.0, 1.0, 1.0]}, "doubts": ["A single product has to lose its energy in collisions, so at a reactor's low pressure the rate can be far lower, or the product may fall apart in another way."], "run_times": ["search over shapes, conformers and spins, with the learned potential OrbMol-v2, 2 runs (5 to 20 atoms): 13 to 117 s each on 4 vCPUs (AMD EPYC, Intel Xeon).", "ωB97X-D3(BJ) relaxations and vibrations, and single points in four functionals, in PySCF, 2 runs (20 to 25 atoms): 1,633 to 11,765 s each on 16 vCPUs (AMD EPYC).", "ωB97X-D3(BJ) relaxations and vibrations, and single points in four functionals, in PySCF (5 atoms): 66 s on 4 vCPUs (AMD EPYC).", "search over shapes, conformers and spins, with the learned potential OrbMol-v2 (25 atoms): 203 s on 16 vCPUs (Intel Xeon).", "search for a reaction's path, with the learned potential OrbMol-v2, 2 runs (25 atoms): 1,726 to 1,898 s each on 16 vCPUs (AMD EPYC).", "ωB97X-D3(BJ) saddle search and vibrations, and single points in four functionals, in PySCF (25 atoms): 11,446 s on 16 vCPUs (Intel Xeon).", "ωB97X-D3(BJ) relaxation of a complex, its vibrations, and single points in four functionals, in PySCF (25 atoms): 4,769 s on 16 vCPUs (AMD EPYC)."]}